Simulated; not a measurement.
{"series": "Wet etching by F⁻, with 4 further water molecules: Si–SiH₃, with H or SiH₃ on the centre", "what_changes": "the number of SiH₃ groups on the centre", "about": "These values are gathered from the members' own records, and the series may have further members that aren't given here. A pair of members is compared in the methods that have both. The methods disagree on it if two put it in opposite orders, each by more than any stated margin, and it's otherwise too close to tell if one is within that margin. Signs are counted likewise. A percentage is null where the mean size is within the margin. Agreement between methods doesn't show that they're right.", "quantities": [{"quantity": "the free-energy barrier at 25 °C, in kJ/mol, as the largest rise from the separate reactants, their complex or an intermediate", "methods_and_checks": ["Each cluster is a free molecule, whose name gives the bond that breaks after a dash, or as atoms 1 and 2 of its SMILES, and one step's rate isn't a film's etch rate. The functionals' values are def2-TZVPD single points by PySCF 2.15.1, in SMD water unless another continuum is named, on B3LYP-D4's structures, which a learned potential proposed, and with B3LYP-D4's vibrations. Any CCSD(T) is Psi4 1.11's DLPNO, with MP2's correction to the basis limit and ωB97M-V's solvation. The separate reactants are the cluster alone, and the etchant with its waters, each at 1 mol/L but for water, which is pure. Every method's barrier is along the path whose top is the lowest found by ωB97M-V, though it may start from a minimum beside that path, and every method's highest free energy is on that same path, which needn't be the lowest by the other methods. These calculations missed their check against measurements. ωB97M-V's barriers are 13 kJ/mol (17%) off on average for molecules in water, and order 49 of 53 clearly different pairs rightly, but its differences are about as far off as the measured ones are large. Against films' etch rates it's 27 kJ/mol (30%) off for Si, Ge and their compounds, and 44 (54%) too low for metals' oxides. It orders only 24 of 35 clear pairs of films rightly, and wrongly makes nitride faster than silica in dilute HF, and Ge slower than Si in H₂O₂."], "members": [{"member": "SiH₃–SiH₃", "note": "Associative. Its record lists a doubt.", "ωB97M-V": 99.5, "PBE0-D3(BJ)": 108.0, "r²SCAN-D4": 105.0, "LC-ωPBE-D3(BJ)": 123.5, "CCSD(T)": 108.4, "ωB97M-V in C-PCM": 93.9}, {"member": "SiH₂(SiH₃)–SiH₃", "note": "Associative.", "ωB97M-V": 120.2, "PBE0-D3(BJ)": 127.4, "r²SCAN-D4": 127.7, "LC-ωPBE-D3(BJ)": 140.9, "CCSD(T)": 139.0, "ωB97M-V in C-PCM": 116.5}, {"member": "SiH(SiH₃)₂–SiH₃", "note": "Associative.", "ωB97M-V": 123.1, "PBE0-D3(BJ)": 135.1, "r²SCAN-D4": 131.3, "LC-ωPBE-D3(BJ)": 146.9, "CCSD(T)": 142.8, "ωB97M-V in C-PCM": 116.2}], "agreement": {"margin": 4.0, "all methods": {"on_each_member's_sign": {"agree": 3, "disagree": 0}, "on_each_pair's_order": {"agree": 2, "disagree": 0, "too_close_to_tell": 1}}, "PBE0-D3(BJ) against ωB97M-V": {"on_each_member's_sign": {"agree": 3, "disagree": 0}, "on_each_pair's_order": {"agree": 2, "disagree": 0, "too_close_to_tell": 1}, "mean_difference": 9.23, "mean_absolute_difference_as_percent_of_the_mean_size": 8.1, "mean_absolute_difference_in_changes_between_members_as_percent_of_their_mean_size": 20.3}, "r²SCAN-D4 against ωB97M-V": {"on_each_member's_sign": {"agree": 3, "disagree": 0}, "on_each_pair's_order": {"agree": 2, "disagree": 0, "too_close_to_tell": 1}, "mean_difference": 7.07, "mean_absolute_difference_as_percent_of_the_mean_size": 6.2, "mean_absolute_difference_in_changes_between_members_as_percent_of_their_mean_size": 11.4}, "LC-ωPBE-D3(BJ) against ωB97M-V": {"on_each_member's_sign": {"agree": 3, "disagree": 0}, "on_each_pair's_order": {"agree": 2, "disagree": 0, "too_close_to_tell": 1}, "mean_difference": 22.8, "mean_absolute_difference_as_percent_of_the_mean_size": 20.0, "mean_absolute_difference_in_changes_between_members_as_percent_of_their_mean_size": 14.0}, "CCSD(T) against ωB97M-V": {"on_each_member's_sign": {"agree": 3, "disagree": 0}, "on_each_pair's_order": {"agree": 2, "disagree": 0, "too_close_to_tell": 1}, "mean_difference": 15.8, "mean_absolute_difference_as_percent_of_the_mean_size": 13.8, "mean_absolute_difference_in_changes_between_members_as_percent_of_their_mean_size": 45.8}, "ωB97M-V in C-PCM against ωB97M-V": {"on_each_member's_sign": {"agree": 3, "disagree": 0}, "on_each_pair's_order": {"agree": 2, "disagree": 0, "too_close_to_tell": 1}, "mean_difference": -5.4, "mean_absolute_difference_as_percent_of_the_mean_size": 4.7, "mean_absolute_difference_in_changes_between_members_as_percent_of_their_mean_size": 13.6}}}, {"quantity": "the path's highest free energy above the separate reactants at 25 °C, in kJ/mol", "methods_and_checks": ["Each cluster is a free molecule, whose name gives the bond that breaks after a dash, or as atoms 1 and 2 of its SMILES, and one step's rate isn't a film's etch rate. The functionals' values are def2-TZVPD single points by PySCF 2.15.1, in SMD water unless another continuum is named, on B3LYP-D4's structures, which a learned potential proposed, and with B3LYP-D4's vibrations. Any CCSD(T) is Psi4 1.11's DLPNO, with MP2's correction to the basis limit and ωB97M-V's solvation. The separate reactants are the cluster alone, and the etchant with its waters, each at 1 mol/L but for water, which is pure. Every method's barrier is along the path whose top is the lowest found by ωB97M-V, though it may start from a minimum beside that path, and every method's highest free energy is on that same path, which needn't be the lowest by the other methods. These calculations missed their check against measurements. ωB97M-V's barriers are 13 kJ/mol (17%) off on average for molecules in water, and order 49 of 53 clearly different pairs rightly, but its differences are about as far off as the measured ones are large. Against films' etch rates it's 27 kJ/mol (30%) off for Si, Ge and their compounds, and 44 (54%) too low for metals' oxides. It orders only 24 of 35 clear pairs of films rightly, and wrongly makes nitride faster than silica in dilute HF, and Ge slower than Si in H₂O₂."], "members": [{"member": "SiH₃–SiH₃", "ωB97M-V": 99.5, "PBE0-D3(BJ)": 108.0, "r²SCAN-D4": 105.0, "LC-ωPBE-D3(BJ)": 123.5, "CCSD(T)": 108.4, "ωB97M-V in C-PCM": 93.9}, {"member": "SiH₂(SiH₃)–SiH₃", "ωB97M-V": 120.2, "PBE0-D3(BJ)": 127.4, "r²SCAN-D4": 127.7, "LC-ωPBE-D3(BJ)": 140.9, "CCSD(T)": 139.0, "ωB97M-V in C-PCM": 116.5}, {"member": "SiH(SiH₃)₂–SiH₃", "ωB97M-V": 123.1, "PBE0-D3(BJ)": 135.1, "r²SCAN-D4": 131.3, "LC-ωPBE-D3(BJ)": 146.9, "CCSD(T)": 142.8, "ωB97M-V in C-PCM": 116.2}], "agreement": {"margin": 4.0, "all methods": {"on_each_member's_sign": {"agree": 3, "disagree": 0}, "on_each_pair's_order": {"agree": 2, "disagree": 0, "too_close_to_tell": 1}}, "PBE0-D3(BJ) against ωB97M-V": {"on_each_member's_sign": {"agree": 3, "disagree": 0}, "on_each_pair's_order": {"agree": 2, "disagree": 0, "too_close_to_tell": 1}, "mean_difference": 9.23, "mean_absolute_difference_as_percent_of_the_mean_size": 8.1, "mean_absolute_difference_in_changes_between_members_as_percent_of_their_mean_size": 20.3}, "r²SCAN-D4 against ωB97M-V": {"on_each_member's_sign": {"agree": 3, "disagree": 0}, "on_each_pair's_order": {"agree": 2, "disagree": 0, "too_close_to_tell": 1}, "mean_difference": 7.07, "mean_absolute_difference_as_percent_of_the_mean_size": 6.2, "mean_absolute_difference_in_changes_between_members_as_percent_of_their_mean_size": 11.4}, "LC-ωPBE-D3(BJ) against ωB97M-V": {"on_each_member's_sign": {"agree": 3, "disagree": 0}, "on_each_pair's_order": {"agree": 2, "disagree": 0, "too_close_to_tell": 1}, "mean_difference": 22.8, "mean_absolute_difference_as_percent_of_the_mean_size": 20.0, "mean_absolute_difference_in_changes_between_members_as_percent_of_their_mean_size": 14.0}, "CCSD(T) against ωB97M-V": {"on_each_member's_sign": {"agree": 3, "disagree": 0}, "on_each_pair's_order": {"agree": 2, "disagree": 0, "too_close_to_tell": 1}, "mean_difference": 15.8, "mean_absolute_difference_as_percent_of_the_mean_size": 13.8, "mean_absolute_difference_in_changes_between_members_as_percent_of_their_mean_size": 45.8}, "ωB97M-V in C-PCM against ωB97M-V": {"on_each_member's_sign": {"agree": 3, "disagree": 0}, "on_each_pair's_order": {"agree": 2, "disagree": 0, "too_close_to_tell": 1}, "mean_difference": -5.4, "mean_absolute_difference_as_percent_of_the_mean_size": 4.7, "mean_absolute_difference_in_changes_between_members_as_percent_of_their_mean_size": 13.6}}}]}